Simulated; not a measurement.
{"series": "Competing phases: perovskite CaTiO₃ with 4 La for Ca and 4 M for Ti in 8 formula units, with its cations in a quasi-random order, stress-free", "what_changes": "M", "about": "These values are gathered from the members' own records, and the series may have further members that aren't given here. A pair of members is compared in the methods that have both. The methods disagree on it if two put it in opposite orders, each by more than any stated margin, and it's otherwise too close to tell if one is within that margin. Signs are counted likewise. A percentage is null where the mean size is within the margin. Agreement between methods doesn't show that they're right.", "quantities": [{"quantity": "its energy over the compounds into which it could split, in meV per formula unit", "methods_and_checks": ["DFT in VASP at 0 K, in small ordered cells, from structures that the learned potential PET-MAD proposed. Each functional has its own relaxations, but for HSE06, which is on the r²SCAN+rVV10 structures. For such cells it has no check against measurements. A doped cell is one arrangement in one shape of cell, either of which can decide the sign of a change."], "members": [{"member": "Al", "note": "As the cell repeats, its added La and Al atoms form an endless network of sites under 4 Å apart. ", "r²SCAN+rVV10": 82.5, "PBEsol": 65.2, "LDA": 78.0, "HSE06": 68.8}, {"member": "Ga", "note": "As the cell repeats, its added La and Ga atoms form an endless network of sites under 4 Å apart. ", "r²SCAN+rVV10": 40.9, "PBEsol": 23.5, "LDA": 34.2, "HSE06": 21.8}, {"member": "Sc", "note": "As the cell repeats, its added La and Sc atoms form an endless network of sites under 4 Å apart. ", "r²SCAN+rVV10": 76.2, "PBEsol": 62.4, "LDA": 75.0, "HSE06": 67.1}], "agreement": {"margin": 1.5, "all methods": {"on_each_member's_sign": {"agree": 3, "disagree": 0}, "on_each_pair's_order": {"agree": 3, "disagree": 0}}, "PBEsol against r²SCAN+rVV10": {"on_each_member's_sign": {"agree": 3, "disagree": 0}, "on_each_pair's_order": {"agree": 3, "disagree": 0}, "mean_difference": -16.2, "mean_absolute_difference_as_percent_of_the_mean_size": 24.3, "mean_absolute_difference_in_changes_between_members_as_percent_of_their_mean_size": 8.7}, "LDA against r²SCAN+rVV10": {"on_each_member's_sign": {"agree": 3, "disagree": 0}, "on_each_pair's_order": {"agree": 3, "disagree": 0}, "mean_difference": -4.13, "mean_absolute_difference_as_percent_of_the_mean_size": 6.2, "mean_absolute_difference_in_changes_between_members_as_percent_of_their_mean_size": 13.2}, "HSE06 against r²SCAN+rVV10": {"on_each_member's_sign": {"agree": 3, "disagree": 0}, "on_each_pair's_order": {"agree": 3, "disagree": 0}, "mean_difference": -14.0, "mean_absolute_difference_as_percent_of_the_mean_size": 21.0, "mean_absolute_difference_in_changes_between_members_as_percent_of_their_mean_size": 24.0}}}]}